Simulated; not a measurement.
{"property": "local vibrational modes of a defect", "host": "α-quartz SiO₂", "formula": "SiO2", "defect": "C on a site of Si paired with F on a site of O", "symbol": "C_Si–F_O", "charge": "+1", "space_group_of_the_host": "P3_221", "series": ["Local modes of C on a site of Si paired with another defect, in α-quartz SiO₂", "Local modes of C_Si–F_O in α-quartz SiO₂, by charge", "Local modes of C_Si–F_O(+1) across hosts"], "method": "Every value is calculated by DFT, and not measured, in the plane-wave PAW program VASP 6.6.1, and is in the meta-GGA r²SCAN unless it's under another method's name. The cell has 72 sites, on the lattice of r²SCAN in our DFT code, with one mean-value k-point, a cutoff of 500 eV and the PAW files C_GW_new, F_GW_new, O_GW_new and Si. Its charge has a uniform background, and its forces no correction for that. Each run began with a rough one in PBEsol, from neutral atoms, whose mismatch in charge can set off a BRMIX warning there. The form and spin that it starts from were the lowest at this charge in HSE06, in a search of many sites, shapes and spins in our DFT code, on an earlier build, in which this charge is stable for some Fermi levels. That leaves out states whose carrier spreads into the host's bands. Such a search misses a lower form in about 4% of cases. r²SCAN relaxed that start, and moved each light atom (C#1 and F#2) by ±0.02 Å along three axes. The other force constants began as the perfect supercell's in r²SCAN, with guessed springs for new bonds. Those that a local mode needs were then calculated, by further moves along it, until at least 95% of it lay along calculated moves. That analysis is by our own code. To compare methods, the screened hybrid HSE06 and the GGAs PBEsol and RPBE were each set to relax the defect in that cell, and to move it there along the highest of those modes, up to three (only the highest of a degenerate set), allowing for a small change in their shape. All keep that one lattice. Each method's own would change its values. There is no dispersion term, spin–orbit coupling, temperature or zero-point expansion of the lattice.", "lab_check": "For modes of heavier atoms, r²SCAN passed a check against 45 measured lines in semiconductors, with none in an oxide. It found no mode for one. Its harmonic values of the rest were 2.0% off on average and 9% at worst, and its changes between defects in one host were 8% off, with the right sign in 269 of the 270 that were over 3%. HSE06 was about 2% off, and PBEsol and RPBE 3 to 4% too low. Over both H and heavier atoms, 45 isotope shifts were 4.6% off. Most of the measured lines were read in abstracts, reviews and tables, and no mode in a gap of the host's bands was among them.", "known_error": "In 95 defects in oxides, nitrides and other crystals with wide gaps, a cell of about twice this size changed local modes by 0.5% on average and 2.6% at most, but for one that relaxed otherwise. A 2×2×2 k-mesh changed those of about 120 defects by 0.2% on average and 3% at most. Harder PAW files at 950 eV changed 115 defects' modes by 0.5% on average and 7% at most. Moving every atom changed three defects' by at most 0.2%. A mode near a band's edge can count as local in one cell and not in another, and one can be missed if it's weakly localised, above all in a gap, or if it lies mostly on a displaced neighbour. Under 1,000 cm⁻¹ HSE06's values, which come from its forces, are now and then rough. ", "definitions": "A local mode here lies outside the perfect crystal's phonon bands (over 1% above their top, or in a gap and 2.5% clear of them), and has at least 30% of its kinetic energy on the light atoms and their neighbours. The defect's other atoms may have modes of their own, which are given apart, and only where they were calculated and lie over 2% above the bands. The point group is that of the atoms within about 3 Å of the defect, to 0.05 Å. Modes that it makes degenerate are given as one, at their mean, since the cell's shape and its k-points can split them, and can lower the point group too. Wavenumbers are harmonic unless they're called anharmonic, and are for each element's commonest isotope. Whether a mode shows in infrared absorption or Raman scattering isn't calculated. A light atom's force constants and own wavenumbers are with every other atom held, along its three principal axes, and aren't lines of a spectrum. Its quartiles are those of the wavenumbers among which its kinetic energy along that axis is shared once all atoms move. Inside the host's bands these are rough, since they rest mostly on the perfect crystal's force constants, and are no sharp lines. A small v is a vacancy.", "structure_in_r²SCAN": {"shape": "One C lies 0.72 Å from a 4-fold site of Si, with 3 O at 1.27 to 1.29 Å. One F lies on a 2-fold site of O, with 1 Si at 1.59 Å. Those two atoms are 2.48 Å apart.", "point_group": "C1", "atoms_Å": {"C#1": "0.000 0.000 0.000", "F#2": "-1.631 -0.786 1.690", "O#3": "0.900 0.057 0.901", "O#4": "-0.690 1.060 -0.195", "O#5": "-0.227 -1.043 -0.716", "Si#6": "-3.065 -0.427 2.276"}, "largest_force_left_eV/Å": 0.009}, "electrons_in_r²SCAN": {"net_spin_μB": 0, "least_gap_within_one_spin_at_the_k_point_eV": 5.51, "energies_of_other_net_spins_above_it_unrelaxed_eV": {"2 μB": 6.02}}, "top_of_the_host's_phonon_bands_in_r²SCAN": "1226 cm⁻¹, from the force constants of a perfect cell of 144 sites. Those lack the long-range field of the longest longitudinal optical waves, which may lie higher, or in a gap. Without that field a gap among the optical bands can also close, and a mode in it then isn't listed.", "local_modes": [{"r²SCAN_wavenumber_cm⁻¹": 1533, "degeneracy": 1, "lies": "25% above the host's phonon bands", "shares_of_its_kinetic_energy": {"C#1": 0.67, "O#3": 0.21, "O#4": 0.06}, "moves_for_a_longest_of_1": {"C#1": "-0.72 0.18 -0.67", "O#3": "0.33 -0.01 0.36", "O#4": "0.16 -0.20 0.08", "O#5": "0.05 0.07 0.09"}, "changes_of_bonds_with_those_moves": {"C#1–O#3": 1.46, "C#1–O#4": -0.9, "C#1–O#5": -0.47}, "direction_of_C#1's_move": "48° from the c axis", "isotopes_in_r²SCAN": [{"change": "¹³C in place of ¹²C at C#1", "wavenumber_cm⁻¹": 1493, "shift_cm⁻¹": -39.6}, {"change": "¹⁸O in place of ¹⁶O at O#3", "wavenumber_cm⁻¹": 1518, "shift_cm⁻¹": -15.0}], "by_method_cm⁻¹": {"r²SCAN": 1533, "HSE06": 1576, "PBEsol": 1518, "RPBE": 1480}, "methods'_range_as_%_of_their_mean": 6.3}, {"r²SCAN_wavenumber_cm⁻¹": 1506, "degeneracy": 1, "lies": "23% above the host's phonon bands", "shares_of_its_kinetic_energy": {"C#1": 0.67, "O#5": 0.14, "O#4": 0.13, "O#3": 0.02}, "moves_for_a_longest_of_1": {"C#1": "-0.11 0.93 0.35", "O#3": "-0.09 -0.03 -0.11", "O#4": "0.21 -0.32 0.06", "O#5": "-0.03 -0.34 -0.20"}, "changes_of_bonds_with_those_moves": {"C#1–O#3": -0.35, "C#1–O#4": -1.17, "C#1–O#5": 1.32}, "direction_of_C#1's_move": "70° from the c axis", "isotopes_in_r²SCAN": [{"change": "¹³C in place of ¹²C at C#1", "wavenumber_cm⁻¹": 1467, "shift_cm⁻¹": -38.8}], "by_method_cm⁻¹": {"r²SCAN": 1506, "HSE06": 1551, "PBEsol": 1492, "RPBE": 1451}, "methods'_range_as_%_of_their_mean": 6.7}, {"r²SCAN_wavenumber_cm⁻¹": 1244, "degeneracy": 1, "lies": "1% above the host's phonon bands, but so near them that the longest longitudinal optical waves, which the cell lacks, may reach it", "motion": "It's mostly a motion of other atoms, with under a tenth of its kinetic energy on C#1 and F#2.", "shares_of_its_kinetic_energy": {"O#5": 0.3, "O#4": 0.3, "O#3": 0.29}, "moves_for_a_longest_of_1": {"C#1": "0.09 0.09 0.16", "O#3": "0.68 -0.11 0.71", "O#4": "-0.61 0.72 -0.32", "O#5": "-0.01 -0.84 -0.54"}, "changes_of_bonds_with_those_moves": {"C#1–O#3": 0.79, "C#1–O#4": 0.97, "C#1–O#5": 1.16}, "by_method_cm⁻¹": {"r²SCAN": 1244, "HSE06": 1274, "PBEsol": 1220, "RPBE": 1191}, "methods'_range_as_%_of_their_mean": 6.7}, {"r²SCAN_wavenumber_cm⁻¹": 908, "degeneracy": 1, "lies": "in the gap between the host's phonon bands, from 861 to 1062 cm⁻¹, but so near them that the longest longitudinal optical waves, which the cell lacks, may reach it", "motion": "It mainly stretches Si#6–F#2.", "shares_of_its_kinetic_energy": {"F#2": 0.47, "Si#6": 0.44}, "moves_for_a_longest_of_1": {"C#1": "0.16 0.08 -0.11", "F#2": "0.90 -0.21 -0.38", "O#3": "0.00 -0.03 0.09", "O#4": "-0.06 -0.01 0.02", "O#5": "-0.08 -0.01 0.03", "Si#6": "-0.71 0.16 0.31"}, "changes_of_bonds_with_those_moves": {"F#2–Si#6": 1.79}, "direction_of_F#2's_move": "68° from the c axis", "isotopes_in_r²SCAN": [{"change": "³⁰Si in place of ²⁸Si at Si#6", "wavenumber_cm⁻¹": 894, "shift_cm⁻¹": -13.2}]}], "light_atoms_in_r²SCAN": [{"atom": "C#1", "neighbours_Å": {"O#3": 1.275, "O#4": 1.28, "O#5": 1.285}, "principal_axes": [{"axis": "0.73 -0.34 0.59", "force_constant_eV/Å²": 76.2, "own_wavenumber_cm⁻¹": 1314, "quartiles_cm⁻¹": [770, 1530, 1530]}, {"axis": "0.03 0.88 0.47", "force_constant_eV/Å²": 72.8, "own_wavenumber_cm⁻¹": 1284, "quartiles_cm⁻¹": [850, 1510, 1510]}, {"axis": "0.68 0.33 -0.65", "force_constant_eV/Å²": 20.3, "own_wavenumber_cm⁻¹": 679, "quartiles_cm⁻¹": [720, 730, 750]}]}, {"atom": "F#2", "neighbours_Å": {"Si#6": 1.59}, "principal_axes": [{"axis": "-0.90 0.21 0.39", "force_constant_eV/Å²": 34.4, "own_wavenumber_cm⁻¹": 701, "quartiles_cm⁻¹": [340, 740, 910]}, {"axis": "0.05 -0.83 0.56", "force_constant_eV/Å²": 4.16, "own_wavenumber_cm⁻¹": 244, "quartiles_cm⁻¹": [160, 220, 280]}, {"axis": "0.44 0.52 0.73", "force_constant_eV/Å²": 3.43, "own_wavenumber_cm⁻¹": 221, "quartiles_cm⁻¹": [110, 160, 250]}]}], "bonds_by_method_Å": {"mean from C#1 to O#3, O#4 and O#5": {"r²SCAN": 1.28, "HSE06": 1.274, "PBEsol": 1.285, "RPBE": 1.293}, "F#2–Si#6": {"r²SCAN": 1.59, "HSE06": 1.585, "PBEsol": 1.598, "RPBE": 1.605}}, "host_crystal": {"primitive_cell_Å": ["4.9192 0.0000 0.0000", "-2.4596 4.2602 0.0000", "0.0000 0.0000 5.4160"], "supercell_matrices": {"72 sites": [[-1, -2, -1], [1, 2, -1], [2, 0, -1]]}}, "run_times": ["r²SCAN relaxation, force constants and local modes, in VASP, in the small cell (72 atoms): 3,303 s on 16 vCPUs (Intel Xeon).", "HSE06 relaxation and displacements, in VASP, in the small cell (72 atoms): 3,275 s on 16 vCPUs (AMD EPYC).", "PBEsol relaxation and displacements, in VASP, in the small cell (72 atoms): 464 s on 16 vCPUs (AMD EPYC).", "RPBE relaxation and displacements, in VASP, in the small cell (72 atoms): 612 s on 16 vCPUs (AMD EPYC).", "r²SCAN single point at another spin, in VASP, in the small cell (72 atoms): 171 s on 16 vCPUs (AMD EPYC)."]}